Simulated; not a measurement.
{"formula": "Fr2GaF5", "space_group": "P4/mmm", "property": "orbital make-up of the electronic states", "method": {"name": "r²SCAN, with Löwdin's projections of the states", "program": "our DFT code", "known_error": "In our tests on 61 crystals, our DFT code and VASP agreed within 0.05 eV on a centre and 1 point on a share nine times in ten, but another choice of orbitals often changes a share by 10 to 60% of itself, and typically moves a centre by 0.1 eV, or by 0.3 for an early metal's d and 0.7 for a metal's p."}, "notes": ["Our DFT code projects the states on free atoms' orbitals, made orthogonal by Löwdin's method, and our own script averages over energy, so counts and shares are approximate.", "A shell's centre is the mean energy of the middle 80% of its filled states, over all its element's atoms, and its marks are the means around their 10% and 90% points. Its count includes its share of the bonds, so a formally empty shell has one too.", "What a shell has below the lowest energy that is counted, as in the 2s bands of N, O and F, is left out, so its count can be short.", "Energies are from the valence-band top, and states are counted down to −12 eV, or −17 for Ga 4s. A shell may have gaps between its marks, so its centre is a mean and needn't be a level. Weight in a distant band can pull a mark far out, and the centre too.", "The shares of the highest filled and the lowest empty state are means over any states that are degenerate with them. Those within 0.3 eV can differ, since a flatter band nearby can outweigh that state.", "The values leave out spin–orbit coupling.", "The remaining notes are on the crystal's structure and ground state.", "Nearly all the compounds of Fr from which the hull is built are copies of like elements' compounds, so a missing competing phase is likelier than usual.", "The gap of a halide in r²SCAN is typically 25 to 35% too narrow, by our tests.", "With spin–orbit coupling a gap in r²SCAN is usually too narrow, so it needn't be nearer the real one than the gap without."], "caution": "Some of these results are doubtful; see the notes after them.", "values": {"filled_shells": {"Ga 4s": {"electrons_per_atom": 0.4, "centre_eV": -4.59, "lower_mark_eV": -5.1, "upper_mark_eV": -3.2}, "Ga 4p": {"electrons_per_atom": 0.6, "centre_eV": -2.91, "lower_mark_eV": -4.1, "upper_mark_eV": -1.8}, "F 2p": {"electrons_per_atom": 5.7, "centre_eV": -1.13, "lower_mark_eV": -3.4, "upper_mark_eV": -0.2}}, "shares_within_0.3_eV_of_the_valence_band_top_percent": {"F 2p": 94, "the rest": 6}, "shares_within_0.3_eV_of_the_conduction_band_bottom_percent": {"Ga 4s": 4, "F 2p": 3, "the rest": 93}, "shares_of_the_highest_filled_state_percent": {"F 2p": 94, "the rest": 6}, "shares_of_the_lowest_empty_state_percent": {"Ga 4s": 4, "F 2p": 2, "the rest": 94}}, "structure": {"cell": {"a": 6.734, "c": 4.03}, "sites": [["Fr", "2e", 0, 0.5, 0.5], ["Ga", "1a", 0, 0, 0], ["F", "1b", 0, 0, 0.5], ["F", "4j", 0.1963, 0.1963, 0]], "relaxed_in": "r²SCAN", "starting_structure": "a guess, made by putting other elements into another crystal's structure, with its cell estimated from like compounds, by learned potentials and a fit to DFT's volumes"}, "ground_state": {"method": "r²SCAN", "program": "our DFT code", "energy_above_hull_meV_per_atom": 0, "magnetic_order": "none"}, "notes_on_the_results": {"notes": ["The rest of the states lies in shells that aren't named, such as most elements' outer s, or in no orbital, as between the atoms. At the conduction-band bottom it is so large that the named shells are a poor description. Most metals' empty p shells aren't projected on, so their neighbours' counts and shares take in part of that weight."]}, "run_times": {"this_property": ["Our DFT code, r²SCAN single point with density of states (8 atoms, 96 k-points, 1,134-point k-mesh for the density of states): 10 s on 16 vCPUs (Intel Xeon)."]}}